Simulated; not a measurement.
{"series": "Selective deposition: Ru(EtCp)(dmpd) [(2,4-dimethylpentadienyl)(ethylcyclopentadienyl)ruthenium] on a layer of SiMe₂(NMe₂)₂ [bis(dimethylamino)dimethylsilane] on each surface", "what_changes": "the surface", "about": "These values are gathered from the members' own records, and the series may have further members that aren't given here. A pair of members is compared in the methods that have both. The methods disagree on it if two put it in opposite orders, each by more than any stated margin, and it's otherwise too close to tell if one is within that margin. Signs are counted likewise. A percentage is null where the mean size is within the margin. Agreement between methods doesn't show that they're right.", "quantities": [{"quantity": "the whole precursor's adsorption energy on the full layer, in eV", "methods_and_checks": ["Plane-wave PAW DFT on slabs in the DFT code. Learned potentials proposed the structures, r²SCAN+rVV10 converged them, and any other method is a single point on those. Energies have no zero-point terms. Each member has the fastest of its searched reactions, by transition-state theory at 250 °C and 10 Pa, so the sort can change along the series. A product can fall back until its by-product leaves, or until a further step uses it up, which is assumed to take a second. An H atom that splits off an arriving molecule on a metal is assumed not to return. The layer is one packing in a small periodic cell, on an ideal slab, and a missing molecule repeats in every cell. A real layer has a range of gaps, and boundaries and dirt, and can spread aside to make room. A co-reactant can also change it, as by hydrolysing a silane's remaining ligands. So these numbers don't say whether a real film grows. No barrier in a layer has been checked against a measurement. Forty cases on layers were searched again, from another seed and with twice the effort. In r²SCAN+rVV10, 76 bound states moved by 0.06 eV on average (5% of the binding), and three were lower by 0.2 to 0.9 eV. 126 reactions' tops moved by 0.15 eV (13% of their mean distance from the gas's level): 12 were lower by 0.2 to 1.3 eV, and 14 higher by 0.2 to 1.0. So the fastest rate at 250 °C moved over a hundredfold on 17 of 75 faces. Both searches share their potentials and their rules for sites, and can miss the same path. These are calculated steps on ideal slabs, and no forecast of whether or where a film grows, even where the methods agree. A rule that we built on such steps called 22 of 50 published cases of selective deposition rightly (44%), where always saying “no selectivity” gets 25."], "members": [{"member": "amorphous SiO₂ with 4.1 OH per nm²", "r²SCAN+rVV10": -0.81, "rev-vdW-DF2": -0.77, "optB88-vdW": -1.11, "HSE06-D3(BJ)": -0.87, "ωB97M-V": -0.92}, {"member": "bare Ru(0001)", "r²SCAN+rVV10": -0.82, "rev-vdW-DF2": -0.68, "optB88-vdW": -0.95}, {"member": "bare TiN(100)", "r²SCAN+rVV10": -0.74, "rev-vdW-DF2": -0.61, "optB88-vdW": -0.87}, {"member": "methylated amorphous SiO₂ (a model of SiOCH), with 2.8 Si–CH₃ and 1.4 OH per nm²", "r²SCAN+rVV10": -0.74, "rev-vdW-DF2": -0.66, "optB88-vdW": -0.97, "HSE06-D3(BJ)": -0.83, "ωB97M-V": -0.85}], "agreement": {"margin": 0.1, "all methods": {"on_each_member's_sign": {"agree": 4, "disagree": 0}, "on_each_pair's_order": {"agree": 0, "disagree": 0, "too_close_to_tell": 6}}, "rev-vdW-DF2 against r²SCAN+rVV10": {"on_each_member's_sign": {"agree": 4, "disagree": 0}, "on_each_pair's_order": {"agree": 0, "disagree": 0, "too_close_to_tell": 6}, "mean_difference": 0.0975, "mean_absolute_difference_as_percent_of_the_mean_size": 12.5, "mean_absolute_difference_in_changes_between_members_as_percent_of_their_mean_size": null}, "optB88-vdW against r²SCAN+rVV10": {"on_each_member's_sign": {"agree": 4, "disagree": 0}, "on_each_pair's_order": {"agree": 0, "disagree": 0, "too_close_to_tell": 6}, "mean_difference": -0.198, "mean_absolute_difference_as_percent_of_the_mean_size": 25.4, "mean_absolute_difference_in_changes_between_members_as_percent_of_their_mean_size": null}, "HSE06-D3(BJ) against r²SCAN+rVV10": {"on_each_member's_sign": {"agree": 2, "disagree": 0}, "on_each_pair's_order": {"agree": 0, "disagree": 0, "too_close_to_tell": 1}, "mean_difference": -0.075, "mean_absolute_difference_as_percent_of_the_mean_size": 9.7, "mean_absolute_difference_in_changes_between_members_as_percent_of_their_mean_size": null}, "ωB97M-V against r²SCAN+rVV10": {"on_each_member's_sign": {"agree": 2, "disagree": 0}, "on_each_pair's_order": {"agree": 0, "disagree": 0, "too_close_to_tell": 1}, "mean_difference": -0.11, "mean_absolute_difference_as_percent_of_the_mean_size": 14.2, "mean_absolute_difference_in_changes_between_members_as_percent_of_their_mean_size": null}}}, {"quantity": "the energy of the fastest reaction's top on the full layer, from the reactants, in eV", "methods_and_checks": ["Plane-wave PAW DFT on slabs in the DFT code. Learned potentials proposed the structures, r²SCAN+rVV10 converged them, and any other method is a single point on those. Energies have no zero-point terms. Each member has the fastest of its searched reactions, by transition-state theory at 250 °C and 10 Pa, so the sort can change along the series. A product can fall back until its by-product leaves, or until a further step uses it up, which is assumed to take a second. An H atom that splits off an arriving molecule on a metal is assumed not to return. The layer is one packing in a small periodic cell, on an ideal slab, and a missing molecule repeats in every cell. A real layer has a range of gaps, and boundaries and dirt, and can spread aside to make room. A co-reactant can also change it, as by hydrolysing a silane's remaining ligands. So these numbers don't say whether a real film grows. No barrier in a layer has been checked against a measurement. Forty cases on layers were searched again, from another seed and with twice the effort. In r²SCAN+rVV10, 76 bound states moved by 0.06 eV on average (5% of the binding), and three were lower by 0.2 to 0.9 eV. 126 reactions' tops moved by 0.15 eV (13% of their mean distance from the gas's level): 12 were lower by 0.2 to 1.3 eV, and 14 higher by 0.2 to 1.0. So the fastest rate at 250 °C moved over a hundredfold on 17 of 75 faces. Both searches share their potentials and their rules for sites, and can miss the same path. These are calculated steps on ideal slabs, and no forecast of whether or where a film grows, even where the methods agree. A rule that we built on such steps called 22 of 50 published cases of selective deposition rightly (44%), where always saying “no selectivity” gets 25."], "members": [{"member": "amorphous SiO₂ with 4.1 OH per nm²", "note": "O–H* + Ru(EtCp)(dmpd) → O–Ru(EtCp)* + Hdmpd.", "r²SCAN+rVV10": 0.43, "rev-vdW-DF2": 0.56, "optB88-vdW": 0.17, "HSE06-D3(BJ)": 0.52, "ωB97M-V": 0.37}, {"member": "bare Ru(0001)", "note": "Ru(EtCp)(dmpd) → C₁₄H₁₉Ru* + H*, by C–H scission. Somewhere on its path inhibitors have moved across the face, with no barrier calculated for that.", "r²SCAN+rVV10": 0.31, "rev-vdW-DF2": 0.5, "optB88-vdW": 0.26}, {"member": "bare TiN(100)", "note": "[C₂H₆N]* + Ru(EtCp)(dmpd) → dmpd* + [C₂H₆N]Ru(EtCp), where the inhibitor's group is in square brackets. Its top is a constrained structure, and no saddle. The path was still rising at its top, so the true one may be higher, unless that rise was only the springs' strain.", "r²SCAN+rVV10": 2.99, "rev-vdW-DF2": 3.34, "optB88-vdW": 2.95}, {"member": "methylated amorphous SiO₂ (a model of SiOCH), with 2.8 Si–CH₃ and 1.4 OH per nm²", "note": "O–H* + Ru(EtCp)(dmpd) → O–Ru(EtCp)* + Hdmpd. Its top is a constrained structure, and no saddle.", "r²SCAN+rVV10": 1.14, "rev-vdW-DF2": 1.23, "optB88-vdW": 0.76, "HSE06-D3(BJ)": 1.17, "ωB97M-V": 1.12}], "agreement": {"margin": 0.1, "all methods": {"on_each_member's_sign": {"agree": 4, "disagree": 0}, "on_each_pair's_order": {"agree": 5, "disagree": 0, "too_close_to_tell": 1}}, "rev-vdW-DF2 against r²SCAN+rVV10": {"on_each_member's_sign": {"agree": 4, "disagree": 0}, "on_each_pair's_order": {"agree": 5, "disagree": 0, "too_close_to_tell": 1}, "mean_difference": 0.19, "mean_absolute_difference_as_percent_of_the_mean_size": 15.6, "mean_absolute_difference_in_changes_between_members_as_percent_of_their_mean_size": 9.6}, "optB88-vdW against r²SCAN+rVV10": {"on_each_member's_sign": {"agree": 4, "disagree": 0}, "on_each_pair's_order": {"agree": 5, "disagree": 0, "too_close_to_tell": 1}, "mean_difference": -0.182, "mean_absolute_difference_as_percent_of_the_mean_size": 15.0, "mean_absolute_difference_in_changes_between_members_as_percent_of_their_mean_size": 14.1}, "HSE06-D3(BJ) against r²SCAN+rVV10": {"on_each_member's_sign": {"agree": 2, "disagree": 0}, "on_each_pair's_order": {"agree": 1, "disagree": 0}, "mean_difference": 0.06, "mean_absolute_difference_as_percent_of_the_mean_size": 7.6, "mean_absolute_difference_in_changes_between_members_as_percent_of_their_mean_size": 8.5}, "ωB97M-V against r²SCAN+rVV10": {"on_each_member's_sign": {"agree": 2, "disagree": 0}, "on_each_pair's_order": {"agree": 1, "disagree": 0}, "mean_difference": -0.04, "mean_absolute_difference_as_percent_of_the_mean_size": 5.1, "mean_absolute_difference_in_changes_between_members_as_percent_of_their_mean_size": 5.6}}}, {"quantity": "the whole precursor's adsorption energy on the layer with one molecule missing, in eV", "methods_and_checks": ["Plane-wave PAW DFT on slabs in the DFT code. Learned potentials proposed the structures, r²SCAN+rVV10 converged them, and any other method is a single point on those. Energies have no zero-point terms. Each member has the fastest of its searched reactions, by transition-state theory at 250 °C and 10 Pa, so the sort can change along the series. A product can fall back until its by-product leaves, or until a further step uses it up, which is assumed to take a second. An H atom that splits off an arriving molecule on a metal is assumed not to return. The layer is one packing in a small periodic cell, on an ideal slab, and a missing molecule repeats in every cell. A real layer has a range of gaps, and boundaries and dirt, and can spread aside to make room. A co-reactant can also change it, as by hydrolysing a silane's remaining ligands. So these numbers don't say whether a real film grows. No barrier in a layer has been checked against a measurement. Forty cases on layers were searched again, from another seed and with twice the effort. In r²SCAN+rVV10, 76 bound states moved by 0.06 eV on average (5% of the binding), and three were lower by 0.2 to 0.9 eV. 126 reactions' tops moved by 0.15 eV (13% of their mean distance from the gas's level): 12 were lower by 0.2 to 1.3 eV, and 14 higher by 0.2 to 1.0. So the fastest rate at 250 °C moved over a hundredfold on 17 of 75 faces. Both searches share their potentials and their rules for sites, and can miss the same path. These are calculated steps on ideal slabs, and no forecast of whether or where a film grows, even where the methods agree. A rule that we built on such steps called 22 of 50 published cases of selective deposition rightly (44%), where always saying “no selectivity” gets 25."], "members": [{"member": "amorphous SiO₂ with 4.1 OH per nm²", "r²SCAN+rVV10": -0.88, "rev-vdW-DF2": -0.8, "optB88-vdW": -1.19, "HSE06-D3(BJ)": -0.96, "ωB97M-V": -1.0}, {"member": "bare Ru(0001)", "r²SCAN+rVV10": -1.38, "rev-vdW-DF2": -1.08, "optB88-vdW": -1.39}, {"member": "bare TiN(100)", "r²SCAN+rVV10": -1.21, "rev-vdW-DF2": -0.99, "optB88-vdW": -1.29}], "agreement": {"margin": 0.1, "all methods": {"on_each_member's_sign": {"agree": 3, "disagree": 0}, "on_each_pair's_order": {"agree": 1, "disagree": 0, "too_close_to_tell": 2}}, "rev-vdW-DF2 against r²SCAN+rVV10": {"on_each_member's_sign": {"agree": 3, "disagree": 0}, "on_each_pair's_order": {"agree": 2, "disagree": 0, "too_close_to_tell": 1}, "mean_difference": 0.2, "mean_absolute_difference_as_percent_of_the_mean_size": 17.3, "mean_absolute_difference_in_changes_between_members_as_percent_of_their_mean_size": 44.0}, "optB88-vdW against r²SCAN+rVV10": {"on_each_member's_sign": {"agree": 3, "disagree": 0}, "on_each_pair's_order": {"agree": 1, "disagree": 0, "too_close_to_tell": 2}, "mean_difference": -0.133, "mean_absolute_difference_as_percent_of_the_mean_size": 11.5, "mean_absolute_difference_in_changes_between_members_as_percent_of_their_mean_size": 60.0}}}, {"quantity": "the energy of the fastest reaction's top on the layer with one molecule missing, from the reactants, in eV", "methods_and_checks": ["Plane-wave PAW DFT on slabs in the DFT code. Learned potentials proposed the structures, r²SCAN+rVV10 converged them, and any other method is a single point on those. Energies have no zero-point terms. Each member has the fastest of its searched reactions, by transition-state theory at 250 °C and 10 Pa, so the sort can change along the series. A product can fall back until its by-product leaves, or until a further step uses it up, which is assumed to take a second. An H atom that splits off an arriving molecule on a metal is assumed not to return. The layer is one packing in a small periodic cell, on an ideal slab, and a missing molecule repeats in every cell. A real layer has a range of gaps, and boundaries and dirt, and can spread aside to make room. A co-reactant can also change it, as by hydrolysing a silane's remaining ligands. So these numbers don't say whether a real film grows. No barrier in a layer has been checked against a measurement. Forty cases on layers were searched again, from another seed and with twice the effort. In r²SCAN+rVV10, 76 bound states moved by 0.06 eV on average (5% of the binding), and three were lower by 0.2 to 0.9 eV. 126 reactions' tops moved by 0.15 eV (13% of their mean distance from the gas's level): 12 were lower by 0.2 to 1.3 eV, and 14 higher by 0.2 to 1.0. So the fastest rate at 250 °C moved over a hundredfold on 17 of 75 faces. Both searches share their potentials and their rules for sites, and can miss the same path. These are calculated steps on ideal slabs, and no forecast of whether or where a film grows, even where the methods agree. A rule that we built on such steps called 22 of 50 published cases of selective deposition rightly (44%), where always saying “no selectivity” gets 25."], "members": [{"member": "amorphous SiO₂ with 4.1 OH per nm²", "note": "O–H* + Ru(EtCp)(dmpd) → O–Ru(EtCp)* + Hdmpd, at another place. Its top is a constrained structure, and no saddle.", "r²SCAN+rVV10": 0.36, "rev-vdW-DF2": 0.43, "optB88-vdW": -0.04, "HSE06-D3(BJ)": 0.33, "ωB97M-V": 0.23}, {"member": "bare Ru(0001)", "note": "Ru(EtCp)(dmpd) → C₁₄H₁₉Ru* + H*, by C–H scission.", "r²SCAN+rVV10": -0.92, "rev-vdW-DF2": -0.52, "optB88-vdW": -0.6}, {"member": "bare TiN(100)", "note": "Ru(EtCp)(dmpd) → Ru(EtCp)* + dmpd*. Its top is a constrained structure, and no saddle.", "rev-vdW-DF2": 1.52, "optB88-vdW": 1.14}]}]}